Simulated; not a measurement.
{"formula": "Sc4Ni2AlGe4", "space_group": "C2/m", "property": "plasma frequency and Fermi velocity", "method": {"name": "r²SCAN", "program": "The DFT code and BoltzTraP2 26.3.1", "known_error": "In our tests on 28 metals, its plasma frequencies missed the measured ones by 13% in the median and were mostly too high, most of all in the magnets Fe and FeSn, at 1.7 and 2.6 times the measured."}, "notes": ["BoltzTraP2 interpolated the bands from 2577 irreducible k-points. The sums over the Fermi surface are at 300 K, without spin–orbit coupling. The plasma frequency is Drude's, unscreened. All electrons are taken to have one mean free path λ, which isn't calculated. Correlations that make electrons heavier are left out."], "values": {"plasma_frequency_eV": 2.21, "rms_fermi_velocity_1e5_m_per_s": 3.08, "resistivity_times_mean_free_path_1e-16_ohm_m2": 33.5, "lowest_plasma_frequency_eV": 1.53, "highest_plasma_frequency_eV": 2.64, "resistivity_times_mean_free_path_along_best_axis_1e-16_ohm_m2": 23.5, "resistivity_times_mean_free_path_along_worst_axis_1e-16_ohm_m2": 63.9}, "structure": {"cell": {"a": 14.531, "b": 3.996, "c": 6.64, "beta": 107.62}, "sites": [["Sc", "4i", 0.3446, 0, 0.0675], ["Sc", "4i", 0.4131, 0, 0.6168], ["Ni", "4i", 0.2224, 0, 0.6243], ["Al", "2a", 0, 0, 0], ["Ge", "4i", 0.0668, 0, 0.668], ["Ge", "4i", 0.192, 0, 0.2427]], "relaxed_in": "r²SCAN", "starting_structure": "a guess, made by putting other elements into a structure that a learned potential had relaxed, and scaling its cell"}, "ground_state": {"method": "r²SCAN", "program": "dft", "energy_above_hull_meV_per_atom": 25, "magnetic_order": "none"}, "notes_on_the_results": {"notes": ["The plasma frequency is 2.64 eV along b, 2.30 at 28° from [101] and 1.53 at 14° from [10−1], with a root mean square of 2.21. On their own k-mesh, these sums have 0.33 states per eV and atom at the Fermi level.", "The resistivity times λ is 23.5 × 10⁻¹⁶ Ω m² along b, 31.8 at 24° from [101] and 63.9 at 18° from [10−1], with a harmonic mean of 33.5."]}, "run_times": {"this_property": ["r²SCAN single point with band energies, 8 runs (11 atoms, 240 k-points): from 15 s (bands at 121 k-points) to 39 s (bands at 1,288 k-points) on 16 vCPUs (AMD EPYC), summing to 3.4 min.", "BoltzTraP2, band interpolation and Boltzmann transport, 4 runs (11 atoms, 6 bands): from 4 s (121 irreducible k-points) to 38 s (2,577 irreducible k-points) on 4 vCPUs (AMD EPYC), summing to 51 s.", "Together these used 57 vCPU-minutes."]}}